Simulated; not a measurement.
{"formula": "CaY2F8", "space_group": "C2/m", "property": "effective masses", "method": {"name": "r²SCAN without spin–orbit coupling or phonons, as the bare bands' conductivity masses, averaged over each edge's carriers at 300 K", "program": "The DFT code and BoltzTraP2 26.3.1", "known_error": "We have no test on bands as narrow as its holes', whose masses depend strongly on the functional, and whose real carriers often hop as small polarons, while in our tests the electrons' masses of 12 semiconductors were 8% off HSE06's."}, "notes": ["A carrier's mass is the harmonic mean over directions.", "The distance to the next band is the least at one k-point, among the states within 0.1 eV of the edge.", "Coordinates of k are in the reciprocal axes of the conventional cell.", "The remaining notes are on the crystal's structure and ground state.", "The gap of a halide in r²SCAN is typically 25 to 35% too narrow, by our tests."], "structure": {"cell": {"a": 6.805, "b": 10.029, "c": 4.189, "beta": 103.78}, "sites": [["Ca", "2a", 0, 0, 0], ["Y", "4h", 0, 0.3195, 0.5], ["F", "4g", 0, 0.2354, 0], ["F", "4i", 0.3676, 0, 0.1954], ["F", "8j", 0.1918, 0.1327, 0.5813]], "relaxed_in": "r²SCAN", "starting_structure": "a guess, made by putting other elements into another crystal's structure, and relaxing or resizing it with learned potentials"}, "values": {"electron_mass_mₑ": 1.1, "electron_masses_by_direction_mₑ": {"at 23° from [101]": 0.99, "at 4° from [10−1]": 1.1, "along b": 1.3}, "electron_density_of_states_mass_mₑ": 1.1, "effective_density_of_conduction_states_at_300_K_per_cm3": 2.8e+19, "conduction_bottom_at": "Γ", "distance_to_the_next_conduction_band_eV": 0.72, "hole_mass_mₑ": 5.7, "hole_masses_by_direction_mₑ": {"at 18° from [10−1]": 2.5, "at 9° from [101]": 15, "along b": 18}, "hole_density_of_states_mass_mₑ": 10, "effective_density_of_valence_states_at_300_K_per_cm3": 8.5e+20, "valence_top_at": "zone-boundary point k = (0, 1, 0.5)", "distance_to_the_next_valence_band_eV": 0.02}, "ground_state": {"method": "r²SCAN", "program": "dft", "energy_above_hull_meV_per_atom": 64, "magnetic_order": "none"}, "run_times": {"this_property": ["r²SCAN single point with band energies (11 atoms, 80 k-points, bands at 109 k-points): 13 s on 4 vCPUs (AMD EPYC).", "r²SCAN single point with band energies, 4 runs (11 atoms, 80 k-points): from 7 s (bands at 296 k-points) to 12 s (bands at 320 k-points) on 16 vCPUs, summing to 34 s.", "BoltzTraP2, band interpolation and Boltzmann transport (11 atoms, 7 bands, 639 irreducible k-points): 11 s on 4 vCPUs (AMD EPYC).", "Together these used 11 vCPU-minutes."]}}